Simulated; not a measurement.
{"formula": "HfF4", "space_group": "P2_1/c", "property": "orbital make-up of the electronic states", "method": {"name": "r²SCAN, with Löwdin's projections of the states", "program": "our DFT code", "known_error": "In our tests on 61 crystals, our DFT code and VASP agreed within 0.05 eV on a centre and 1 point on a share nine times in ten, but another choice of orbitals often changes a share by 10 to 60% of itself, and typically moves a centre by 0.1 eV, or by 0.3 for an early metal's d and 0.7 for a metal's p."}, "notes": ["Our DFT code projects the states on free atoms' orbitals, made orthogonal by Löwdin's method, and our own script averages over energy, so counts and shares are approximate.", "A shell's centre is the mean energy of the middle 80% of its filled states, over all its element's atoms, and its marks are the means around their 10% and 90% points. Its count includes its share of the bonds, so a formally empty shell has one too.", "What a shell has below the lowest energy that is counted, as in the 2s bands of N, O and F, is left out, so its count can be short.", "Energies are from the valence-band top, and states are counted down to −12 eV. A shell may have gaps between its marks, so its centre is a mean and needn't be a level. Weight in a distant band can pull a mark far out, and the centre too.", "The shares of the highest filled and the lowest empty state are means over any states that are degenerate with them. Those within 0.3 eV can differ, since a flatter band nearby can outweigh that state.", "The rest of the states lies in shells that aren't named, such as most elements' outer s, or in no orbital, as between the atoms. Most metals' empty p shells aren't projected on, so their neighbours' counts and shares take in part of that weight.", "These states are calculated without spin–orbit coupling, which would split Hf 5d.", "The remaining notes are on the crystal's structure and ground state.", "The gap of a halide in r²SCAN is typically 25 to 35% too narrow, by our tests."], "values": {"filled_shells": {"Hf 5d": {"electrons_per_atom": 1.4, "centre_eV": -3.18, "lower_mark_eV": -4.2, "upper_mark_eV": -1.5}, "F 2p": {"electrons_per_atom": 5.5, "centre_eV": -1.81, "lower_mark_eV": -3.8, "upper_mark_eV": -0.3}}, "shares_within_0.3_eV_of_the_valence_band_top_percent": {"F 2p": 99, "Hf 5d": 1, "the rest": 1}, "shares_within_0.3_eV_of_the_conduction_band_bottom_percent": {"Hf 5d": 89, "F 2p": 8, "the rest": 2}, "shares_of_the_highest_filled_state_percent": {"F 2p": 98, "Hf 5d": 1, "the rest": 1}, "shares_of_the_lowest_empty_state_percent": {"Hf 5d": 92, "F 2p": 6, "the rest": 2}}, "structure": {"cell": {"a": 5.556, "b": 5.564, "c": 7.927, "beta": 105.87}, "sites": [["Hf", "4e", 0.2117, 0.1664, 0.1704], ["F", "4e", 0.0056, 0.0396, 0.7086], ["F", "4e", 0.1415, 0.6578, 0.5212], ["F", "4e", 0.313, 0.2397, 0.452], ["F", "4e", 0.4823, 0.0432, 0.7348]], "relaxed_in": "r²SCAN", "starting_structure": "a guess, made by putting other elements into another crystal's structure, and relaxing or resizing it with learned potentials"}, "ground_state": {"method": "r²SCAN", "program": "our DFT code", "energy_above_hull_meV_per_atom": 0, "magnetic_order": "none"}, "run_times": {"this_property": ["Our DFT code, r²SCAN single point with density of states (20 atoms, 100 k-points, 880-point k-mesh for the density of states): 45 s on 16 vCPUs (AMD EPYC)."]}}